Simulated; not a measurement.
{"reaction": "InH2(CH3) + SiH4 → InH3 + SiH3CH3", "what": "Exchange of ligands in the gas: CH3 on In changes places with H on the Si of SiH4.", "about": "One reaction of two uncharged molecules in the gas. The first is a precursor for atomic layer or chemical vapour deposition, a fragment of one or the product of its earlier exchanges, and the other a co-reactant, etchant, by-product or radical that it may meet. Such reactions run where doses overlap, and are only analogues of those on a surface. The reaction was listed by rule, so the same pair may react faster in another way, and its molecules may never have been made. Each is taken as a monomer, though some, such as BH3 and many of Al's, dimerise. Formulas show which atoms are joined, and no multiple bonds.", "method": {"program": "PySCF 2.15.1, in Gaussian basis sets with density fitting. Elements beyond Kr have scalar-relativistic core potentials, and lighter ones no relativity.", "search": "The learned potential OrbMol-v2 searched each molecule's shapes, conformers and spins. It sought the path from random guesses with the bonds half made, and by drawing the free molecules together, and followed each saddle down on both sides. Isomers of one complex are taken to interconvert freely.", "structures": "The lowest few forms of each molecule and the lowest path's saddles were relaxed in ωB97X-D3(BJ), in def2-TZVP with def2-SVP on C and H. So were that path's intermediates, and the reactants' complex and the deepest one where the potential binds them by over 34 kJ/mol, in one whole spin. That functional also gave the harmonic vibrations (by finite differences), the dipoles, the Mayer bond orders and the Hirshfeld charges, whose free atoms are spherical, spin-restricted Hartree–Fock ones.", "energies": "Single points on those structures in def2-TZVPD, with no counterpoise correction. ωB97M-V is the main method, and each molecule has the spin that is lowest in it. Open shells are unrestricted, and so is a singlet saddle, pair's complex or molecule with a partly filled d shell, where ωB97X-D3(BJ) finds that lower. Those states were tested for stability only in that functional, from which the others start. The d⁰ molecules of Cr, Ru and Os were tested too, unless a doubt says otherwise, but are taken as open shells only where all four functionals prefer that by 8 kJ/mol or more, since exact exchange favours it. Other singlet molecules are restricted and untested. r²SCAN has no exact exchange, and usually puts barriers too low. Spin–orbit coupling is left out, but for the levels of free O, OH and halogen atoms, which are from separate first-order PBE0 runs in our DFT code.", "CCSD(T)": "On restricted Hartree–Fock orbitals with a frozen core, in def2-TZVPP, plus MP2's change on going to def2-QZVPP. It isn't extrapolated to a complete basis. Transition metals' outer s and p shells, and the d shells of Ga to Br and In to I, are correlated in these valence bases with no counterpoise correction, which overbinds their saddles and complexes (by up to 26 kJ/mol, or 39%, in a few tests in MP2).", "thermal_terms": "Ideal gases at 1 bar, of rigid rotors with unscaled harmonic vibrations, each in one conformer. The entropy of modes under about 100 cm⁻¹ is damped by Grimme's formula. All the methods share these terms.", "rates": "Transition-state theory from the free reactants over each saddle, with Eckart's tunnelling. That is in series with their meeting, as hard spheres 5 Å across, and with the products' parting, by detailed balance with such a meeting (or for a single product, with its falling apart at kT/h). They're forward rates, in the limit of high pressure, with any complex in a steady state. An error of 10 kJ/mol changes one eightfold at 300 °C. The shared entropies' error can be tenfold too, and isn't in the spread."}, "known_errors": ["Against measurements on small molecules, ωB97M-V missed three of our five marks. Its reaction enthalpies are off by 7 kJ/mol on average (8%) in 27 cases with no transition metal, which passed, and by 20 (24%) in 14 with one, which missed. Its 16 rates of abstraction are off threefold on average, which passed. Its 12 other rates are off twentyfold, and their changes between like cases by 106%, which missed. The worst are its only two of transition metals: Ti(NMe2)4 with NH3 is ten million times too slow, for no known reason, and Fe(CO)4 with H2, which changes spin, 20,000 times too fast. Its 20 activation energies are off by 7 kJ/mol (42%), which missed. In that order CCSD(T), which lacks that Ti case, is off by 6%, 16%, elevenfold, eightfold and 21%. Four more cases have no calculated rate. Nearly all the rates are of silanes and germanes, and none is of Mo, W, Ru, Rh or Ir, nor of an exchange between centres, a silylation, an addition to an oxo or a transfer of O.", "In 47 random cases with a rate, most of them small, a separate search from other random starts gave one over ten times higher in 1 (2%), by 300,000 times, and over ten times lower in 2.", "DFT refines only the potential's lowest saddle for a stage, unless that fails. "], "molecules": {"InH2(CH3)": {"spin": "singlet", "reacting_bonds": ["In–C 2.14 Å, order 1.02"], "charges_e": ["In +0.50"], "dipole_D": 0.74, "symmetry_number": 2}, "SiH4": {"spin": "singlet", "reacting_bonds": ["Si–H 1.48 Å, order 0.96"], "charges_e": ["Si +0.29"], "dipole_D": 0.0, "symmetry_number": 12}, "InH3": {"spin": "singlet", "reacting_bonds": ["In–H 1.72 Å, order 0.96"], "charges_e": ["In +0.45"], "dipole_D": 0.0, "symmetry_number": 6}, "SiH3CH3": {"spin": "singlet", "reacting_bonds": ["Si–C 1.87 Å, order 1.10"], "charges_e": ["Si +0.31"], "dipole_D": 0.83, "symmetry_number": 3}}, "reaction_enthalpy_at_298_K_kJ_mol": {"ωB97M-V": -21.7, "PW6B95-D3(BJ)": -19.8, "PBE0-D3(BJ)": -21.8, "r²SCAN-D4": -21.7, "CCSD(T)": -14.5, "range": "7.3 kJ/mol, 37% of their mean size", "signs": "agree"}, "of_which_zero_point_kJ_mol": 0.0, "reaction_entropy_at_298_K_J_mol_K": -13.3, "ωB97M-V_reaction_free_energy_at_1_bar_kJ_mol": {"100 °C": -17.1, "200 °C": -16.2, "300 °C": -15.4, "400 °C": -14.7}, "paths": [{"whole_spin": "singlet", "tries": 192, "path": "The lowest found. A lower one may exist.", "stages": [{"saddle_between": "the reactants' complex and the products' complex, by descents in DFT", "imaginary_mode_cm-1": "478i", "enthalpy_over_the_free_reactants_at_298_K_kJ_mol": {"ωB97M-V": 125.4, "PW6B95-D3(BJ)": 119.9, "PBE0-D3(BJ)": 113.4, "r²SCAN-D4": 111.5, "CCSD(T)": 122.5, "range": "13.9 kJ/mol, 12% of their mean size", "signs": "agree"}, "of_which_zero_point_kJ_mol": 10.5, "entropy_at_298_K_J_mol_K": -150.9, "parting": ["In–C 2.35 Å, order 0.46", "Si–H 1.70 Å, order 0.49"], "forming": ["In–H 1.84 Å, order 0.42", "Si–C 2.25 Å, order 0.61"], "other_bonds_between_the_two": ["In–Si 2.81 Å, order 0.28"], "charge_on_the_first_reactants_atoms_e": 0.08, "structure_Å": "In 0.00 0.00 0.00; C 1.76 -0.31 1.52; H 1.36 0.69 1.80; H 2.79 -0.12 1.18; H 1.79 -0.85 2.47; H -1.44 -0.02 0.91; H 0.64 1.05 -1.18; Si 1.46 -2.33 0.58; H 1.65 -3.29 -0.56; H 0.45 -2.88 1.51; H 0.35 -1.71 -0.56; H 2.83 -2.45 1.18"}]}], "rates": {"°C": [100, 200, 300, 400], "log10_rate_constant_cm3_per_molecule_and_s": {"ωB97M-V": [-31.8, -27.8, -25.3, -23.4], "PW6B95-D3(BJ)": [-31.0, -27.2, -24.8, -23.0], "PBE0-D3(BJ)": [-30.1, -26.5, -24.2, -22.5], "r²SCAN-D4": [-29.8, -26.3, -24.0, -22.3], "CCSD(T)": [-31.3, -27.5, -25.0, -23.2], "range": [2.0, 1.5, 1.3, 1.1]}, "ωB97M-V_log10_chance_per_collision": [-22.4, -18.5, -16.0, -14.2], "ωB97M-V_limited_at_300_°C_by": "a saddle", "ωB97M-V_tunnelling_factor_at_the_highest_saddle": [1.2, 1.1, 1.1, 1.0]}, "run_times": ["search over shapes, conformers and spins, with the learned potential OrbMol-v2, 4 runs (4 to 8 atoms): 10 to 23 s each on 4 vCPUs (AMD EPYC, Intel Xeon).", "ωB97X-D3(BJ) relaxations and vibrations, and single points in four functionals, in PySCF, 4 runs (4 to 8 atoms): 15 to 72 s each on 4 vCPUs (AMD EPYC).", "search for a reaction's path, with the learned potential OrbMol-v2, 2 runs (12 atoms): 223 to 489 s each on 16 vCPUs (AMD EPYC).", "ωB97X-D3(BJ) saddle search and vibrations, and single points in four functionals, in PySCF (12 atoms): 678 s on 4 vCPUs (Intel Xeon).", "CCSD(T) in a triple-zeta basis, and MP2 in that and a quadruple-zeta one, in PySCF (12 atoms): 572 s on 8 vCPUs (AMD EPYC).", "CCSD(T) in a triple-zeta basis, and MP2 in that and a quadruple-zeta one, in PySCF, 4 runs (4 to 8 atoms): 22 to 47 s each on 4 vCPUs (AMD EPYC)."]}